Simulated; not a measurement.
{"property": "how strain changes a point defect's energies", "host": "crystalline InGaZnO4 with Ga and Zn ordered", "formula": "InGaZnO4", "defect": "Zn on a site of Ga paired with Zn on a site of Ga", "symbol": "Zn_Ga–Zn_Ga", "method": "Plane-wave PAW DFT, in a supercell of 168 sites with one k-point away from Γ, Gaussian smearing of 0.01 eV and no symmetry, at 0 K and without vibrations, dispersion or spin–orbit coupling. Each charge starts from its own lowest site, structure and spin, which a search of many sites, rebonded shapes and random moves had found in r²SCAN and HSE06, without strain and with an older build. HSE06 relaxed the atoms to 0.005 eV/Å without strain, and to 0.01 at each strain of the series. DD-r²SCAN, r²SCAN and HSEsol each moved the atoms again, without strain. Each method has its own lattice and elastic constants, and its cutoff's middle is 510 eV in HSE06, 570 eV in DD-r²SCAN, 570 eV in r²SCAN and 570 eV in HSEsol. DD-r²SCAN is a dielectric-dependent global hybrid on r²SCAN, whose 24.7% of exact exchange is the inverse of r²SCAN's optical permittivity. Each relaxed cell was searched for lower electronic states, with an open shell's net spin held. A strained one starts from the unstrained structure and magnetic order, so another form may come lower under strain. Dipoles come from the stress less the perfect supercell's, averaged over the defect's own symmetry. Charged formation energies have Kumagai and Oba's correction, with r²SCAN's static permittivity and its slope in the strain. Their dipoles take the band edge's own slope, in place of the program's estimated offset.", "known_error": "Against measurements, and as a share of their mean size, HSE06 missed the volumes of 12 dopants in Si, Ge, GaAs and diamond by 20% on average, the pressure shifts of 16 levels in Si, Ge, GaAs and InP by 19%, and the traceless dipoles of 6 defects in Si and diamond by 26%, with every clear sign right. Most of those levels' shifts are largely the band's own. No other host was checked, and so no oxide or nitride.", "definitions": "Strain and stress are positive in tension. The conventional cell's a lies along x and its b in the plane of x and y, and tensors are listed as xx, yy, zz, yz, xz and xy. The elastic dipole is minus the formation energy's slope in the strain, with the atoms' chemical potentials fixed. The relaxation volume is that energy's slope in the pressure, where 1 Å³ is 6.24 meV/GPa. It's the crystal's change of volume at a fixed number of sites. An atom's listed neighbours are only its nearest, and may leave out bonds that are over about a tenth longer. A charged defect's values depend on where its electrons go, and have the Fermi level tied to the valence band's top unless they name the conduction band. Where a strain splits either edge, dipoles and slopes take its mean, while the series takes the highest valence state and the lowest conduction one. Under biaxial strain the crystal is a film on the named plane with a free face, and under uniaxial stress a bar along the named direction with free sides, both by linear elasticity. The values hold only for the printed form and its copies under the host's symmetry. Any form on an unlike site or along an unlike bond wasn't strained, though it can lie close in energy and have slopes of the other sign.", "notes": ["By the search it can also take the charge -2, at which it wasn't strained.", "All the methods share a supercell and k-point that needn't have the host's symmetry. Where an unpaired electron has nearly equal orbitals to choose from, that can pick one or turn the dipole.", "r²SCAN has no value for the charge +1, since its spin was shared out differently.", "r²SCAN has no value for the charge 0, since its spin was shared out differently.", "r²SCAN has no value for the charge -1, since its spin was shared out differently."], "host_crystal": {"space_group": "P2/m", "a_b_c_Å": {"HSE06": [5.751, 3.292, 8.862], "DD-r²SCAN": [5.718, 3.272, 8.774], "r²SCAN": [5.758, 3.296, 8.828], "HSEsol": [5.709, 3.269, 8.758]}, "β_in_HSE06_degrees": 103.1, "volume_per_atom_Å3": {"HSE06": 11.67, "DD-r²SCAN": 11.42, "r²SCAN": 11.65, "HSEsol": 11.37}, "bulk_modulus_GPa": {"HSE06": 171, "DD-r²SCAN": 189, "r²SCAN": 176, "HSEsol": 187}, "elastic_constants_in_HSE06_GPa": {"C11": 278, "C12": 146, "C13": 133, "C15": 8, "C22": 283, "C23": 132, "C25": -10, "C33": 206, "C35": 2, "C44": 73, "C46": -11, "C55": 71, "C66": 66}, "band_gap_eV": {"HSE06": 3.03, "DD-r²SCAN": 4.2, "r²SCAN": 1.79, "HSEsol": 3.04}, "gap_under_pressure_meV_per_GPa": {"HSE06": 23.1, "DD-r²SCAN": 23.0, "r²SCAN": 19.7, "HSEsol": 22.7}, "dipole_to_add_per_unit_charge_for_the_conduction_band_in_HSE06_eV": [6.1, 8.3, 1.0, 0.0, 0.0, 0.0]}, "states": [{"charge": 1, "net_spin_μB": 3, "structure_in_HSE06": {"point_group_within_0.04_Å": "m", "in_words": "One Zn has 4 O at 1.95 to 2.01 Å, and lies on a site of Ga, which in the perfect crystal has 5 neighbours at a mean 1.95 Å. One Zn has 5 O at 1.96 to 2.07 Å, and lies on a site of Ga, which in the perfect crystal has 5 neighbours at a mean 1.96 Å. The largest moments, in μB, are 0.78 on O, 0.72 on O and 0.71 on O.", "nearest_atoms_Å": ["Zn 0.93 0.00 1.32", "Zn -0.93 0.00 -1.34", "O 0.94 0.00 3.27", "O -0.94 0.00 -3.31", "O 1.87 1.69 0.86", "O 1.87 -1.69 0.87", "O 1.06 -0.01 -1.22", "O -0.98 0.00 0.71", "O -1.89 1.82 -1.18", "O -1.89 -1.82 -1.17"]}, "Bader_charges_and_volumes_in_HSE06": "Zn +1.34 e and 10.2 Å³; Zn +1.38 e and 9.8 Å³; the perfect host's Ga +1.99 e and 8.0 Å³; the perfect host's In +1.98 e and 11.6 Å³; the perfect host's O -1.33 e and 13.1 Å³; the perfect host's Zn +1.35 e and 9.8 Å³", "elastic_dipole_eV": {"HSE06": [9.8, 11.8, 12.5, 0.0, -0.7, 0.0], "DD-r²SCAN": [10.8, 12.9, 15.0, 0.0, -0.7, 0.0], "HSEsol": [6.2, 7.2, 4.1, 0.0, 1.1, 0.0]}, "relaxation_volume_Å3": {"HSE06": 11.0, "DD-r²SCAN": 11.4, "HSEsol": 4.7}, "relaxation_volume_with_the_Fermi_level_at_the_conduction_band_Å3": {"HSE06": 14.7, "DD-r²SCAN": 15.0, "HSEsol": 8.3}, "slopes_of_the_formation_energy": {"meV_per_%_of_biaxial_strain": {"(0 0 1)": {"HSE06": -54, "DD-r²SCAN": -52, "HSEsol": -85}}, "meV_per_%_of_strain_under_uniaxial_stress": {"[1 0 0]": {"HSE06": -6, "DD-r²SCAN": -4, "HSEsol": -20}}}}, {"charge": 0, "net_spin_μB": 2, "structure_in_HSE06": {"point_group_within_0.04_Å": "2/m", "in_words": "One Zn has 4 O at 1.93 to 2.01 Å, and lies 0.23 Å from a site of Ga, which in the perfect crystal has 5 neighbours at a mean 1.95 Å. One Zn has 4 O at 1.93 to 2.01 Å, and lies 0.23 Å from a site of Ga, which in the perfect crystal has 5 neighbours at a mean 1.96 Å. The largest moments, in μB, are 0.78 on O and 0.78 on O.", "nearest_atoms_Å": ["Zn 1.08 0.00 1.41", "Zn -1.07 0.00 -1.43", "O 0.95 0.00 3.33", "O -0.94 0.00 -3.35", "O -1.88 1.71 -0.94", "O 1.88 1.71 0.92", "O -1.88 -1.71 -0.94", "O 1.88 -1.71 0.92", "O -0.91 0.00 1.08", "O 0.92 0.00 -1.10"]}, "Bader_charges_and_volumes_in_HSE06": "Zn +1.35 e and 10.0 Å³; Zn +1.35 e and 10.0 Å³", "elastic_dipole_eV": {"HSE06": [7.8, 8.0, 8.9, 0.0, 0.8, 0.0], "DD-r²SCAN": [8.4, 8.5, 10.4, 0.0, 0.7, 0.0], "HSEsol": [6.8, 7.0, 5.9, 0.0, 1.0, 0.0]}, "relaxation_volume_Å3": {"HSE06": 7.9, "DD-r²SCAN": 8.0, "HSEsol": 5.5}, "slopes_of_the_formation_energy": {"meV_per_%_of_biaxial_strain": {"(0 0 1)": {"HSE06": -45, "DD-r²SCAN": -42, "HSEsol": -66}}, "meV_per_%_of_strain_under_uniaxial_stress": {"[1 0 0]": {"HSE06": -13, "DD-r²SCAN": -11, "HSEsol": -18}}}}, {"charge": -1, "net_spin_μB": 1, "structure_in_HSE06": {"point_group_within_0.04_Å": "m", "in_words": "One Zn has 4 O at 1.96 to 2.04 Å and 1 O at 2.29 Å, and lies on a site of Ga, which in the perfect crystal has 5 neighbours at a mean 1.96 Å. A second has the same distances. The largest moments, in μB, are 0.78 on O.", "nearest_atoms_Å": ["Zn 0.00 -1.75 0.00", "Zn 0.00 1.75 0.00", "O -1.91 -1.65 -0.45", "O -1.91 1.65 -0.44", "O 1.01 -3.42 -0.31", "O 1.02 3.41 -0.31", "O 0.06 -1.63 2.00", "O 0.05 1.64 2.01", "O 1.03 0.00 -0.19", "O 0.05 1.61 -2.28", "O 0.05 -1.62 -2.28"]}, "Bader_charges_and_volumes_in_HSE06": "Zn +1.35 e and 9.8 Å³; Zn +1.35 e and 9.8 Å³", "elastic_dipole_eV": {"HSE06": [6.2, 10.8, 4.6, 0.0, 0.4, 0.0], "DD-r²SCAN": [6.5, 11.2, 5.1, 0.0, 0.5, 0.0], "HSEsol": [5.4, 9.8, 2.9, 0.0, 0.4, 0.0]}, "relaxation_volume_Å3": {"HSE06": 6.0, "DD-r²SCAN": 5.9, "HSEsol": 4.6}, "relaxation_volume_with_the_Fermi_level_at_the_conduction_band_Å3": {"HSE06": 2.3, "DD-r²SCAN": 2.3, "HSEsol": 0.9}, "slopes_of_the_formation_energy": {"meV_per_%_of_biaxial_strain": {"(0 0 1)": {"HSE06": -111, "DD-r²SCAN": -115, "HSEsol": -117}}, "meV_per_%_of_strain_under_uniaxial_stress": {"[1 0 0]": {"HSE06": -8, "DD-r²SCAN": -5, "HSEsol": -8}}}}], "levels": [{"transition": "(+1/0)", "above_the_valence_band_eV": {"HSE06": 0.05, "DD-r²SCAN": 0.56, "HSEsol": 0.02}, "growth_of_its_distance_from_the_valence_band_meV_per_GPa": {"HSE06": -19, "DD-r²SCAN": -21, "HSEsol": 5}, "growth_of_its_distance_from_the_conduction_band_meV_per_GPa": {"HSE06": 42, "DD-r²SCAN": 44, "HSEsol": 18}}, {"transition": "(0/-1)", "notes": ["These charges' lowest forms are different centres, on unlike sites, along unlike axes or with their parts exchanged. So this level and its shifts hold only if the defect can move from one to the other."], "above_the_valence_band_eV": {"HSE06": 0.76, "DD-r²SCAN": 1.36, "HSEsol": 0.66}, "growth_of_its_distance_from_the_valence_band_meV_per_GPa": {"HSE06": -12, "DD-r²SCAN": -13, "HSEsol": -6}, "growth_of_its_distance_from_the_conduction_band_meV_per_GPa": {"HSE06": 35, "DD-r²SCAN": 36, "HSEsol": 29}}], "agreement_of_the_methods": "Each of the defect's volumes and slopes has 3 methods. Of the 14 that aren't close to zero, they differ on the sign of 1 (the shift of (+1/0) from the valence band), and their range is a median 42% of the largest size. They differ on the order of the charges' volumes.", "series_in_HSE06": {"hydrostatic_pressure": {"volume_change_%": [-1.5, 0.0, 1.5], "pressure_GPa": [2.68, 0.0, -2.45], "band_gap_eV": [3.092, 3.032, 2.974], "charge_+1": {"change_in_formation_energy_meV": [169, 0, -175], "the_same_at_the_conduction_band_meV": [228, 0, -233], "mean_distance_from_Zn_to_its_4_nearest_O_Å": [1.969, 1.982, 1.994], "mean_distance_from_Zn_to_its_5_nearest_O_Å": [2.017, 2.029, 2.041]}, "charge_0": {"change_in_formation_energy_meV": [123, 0, -129], "mean_distance_from_Zn_to_its_4_nearest_O_Å": [1.95, 1.96, 1.971]}, "charge_-1": {"change_in_formation_energy_meV": [93, 0, -99], "mean_distance_from_Zn_to_its_4_nearest_O_Å": [1.984, 1.996, 2.006]}, "(+1/0)_above_the_valence_band_eV": [0.006, 0.053, 0.098], "(0/-1)_between_different_centres_above_the_valence_band_eV": [0.728, 0.758, 0.788]}, "biaxial_strain_on_(0 0 1)": {"strain_%": [-2.0, -1.0, 0.0, 1.0, 2.0], "stress_GPa": [-5.47, -2.64, 0.0, 2.47, 4.77], "volume_change_per_unit_strain": 0.71, "band_gap_eV": [3.303, 3.166, 3.032, 2.904, 2.783], "rise_of_the_valence_top_beyond_its_mean_slope_meV": [0, 0, 0, -1, -5], "charge_+1": {"change_in_formation_energy_meV": [150, 66, 0, -48, -85], "the_same_at_the_conduction_band_meV": [421, 199, 0, -177, -335], "mean_distance_from_Zn_to_its_4_nearest_O_Å": [1.966, 1.974, 1.982, 1.99, 1.998], "mean_distance_from_Zn_to_its_5_nearest_O_Å": [2.015, 2.022, 2.029, 2.036, 2.045]}, "charge_0": {"change_in_formation_energy_meV": [111, 50, 0, -41, -77], "mean_distance_from_Zn_to_its_4_nearest_O_Å": [1.945, 1.953, 1.96, 1.969, 1.978]}, "charge_-1": {"change_in_formation_energy_meV": [243, 117, 0, -106, -202], "mean_distance_from_Zn_to_its_4_nearest_O_Å": [1.974, 1.985, 1.996, 2.006, 2.016]}, "(+1/0)_above_the_valence_band_eV": [0.014, 0.037, 0.053, 0.06, 0.061], "(0/-1)_between_different_centres_above_the_valence_band_eV": [0.889, 0.825, 0.758, 0.692, 0.632]}, "uniaxial_stress_along_[1 0 0]": {"strain_%": [-1.0, 0.0, 1.0], "stress_GPa": [-1.73, 0.0, 1.7], "volume_change_per_unit_strain": 0.24, "band_gap_eV": [3.063, 3.032, 3.002], "charge_+1": {"change_in_formation_energy_meV": [7, 0, -7], "the_same_at_the_conduction_band_meV": [37, 0, -38], "mean_distance_from_Zn_to_its_4_nearest_O_Å": [1.98, 1.982, 1.984], "mean_distance_from_Zn_to_its_5_nearest_O_Å": [2.028, 2.029, 2.031]}, "charge_0": {"change_in_formation_energy_meV": [12, 0, -13], "mean_distance_from_Zn_to_its_4_nearest_O_Å": [1.959, 1.96, 1.962]}, "charge_-1": {"change_in_formation_energy_meV": [8, 0, -8], "mean_distance_from_Zn_to_its_4_nearest_O_Å": [1.992, 1.996, 1.999]}, "(+1/0)_above_the_valence_band_eV": [0.058, 0.053, 0.047], "(0/-1)_between_different_centres_above_the_valence_band_eV": [0.753, 0.758, 0.763]}}, "run_times": ["HSE06 relaxation and search for lower states of the perfect supercell, in the DFT code (168 atoms): 39 s on one H100.", "HSE06 relaxation and search for lower states, in the DFT code, 3 runs (168 atoms): 38 to 53 s each on one H200.", "HSE06 relaxations and searches for lower states under strain of the perfect supercell, in the DFT code, 3 runs (168 atoms): 62 to 110 s each on one H200.", "HSE06 relaxations and searches for lower states under strain, in the DFT code, 3 runs (168 atoms): 232 to 251 s each on one H200.", "DD-r²SCAN relaxation and search for lower states of the perfect supercell, in the DFT code (168 atoms): 48 s on one H200.", "DD-r²SCAN relaxation and search for lower states, in the DFT code, 3 runs (168 atoms): 50 to 86 s each on one H200.", "r²SCAN relaxation and search for lower states of the perfect supercell, in the DFT code (168 atoms): 88 s on 16 vCPUs (AMD EPYC).", "r²SCAN relaxation and search for lower states, in the DFT code, 3 runs (168 atoms): 262 to 581 s each on 16 vCPUs (Intel Xeon).", "HSEsol relaxation and search for lower states of the perfect supercell, in the DFT code (168 atoms): 53 s on one H200.", "HSEsol relaxation and search for lower states, in the DFT code, 3 runs (168 atoms): 56 to 76 s each on one H200."]}